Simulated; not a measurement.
{"formula": "Ca4Ag5Ge3", "space_group": "Cm", "property": "plasma frequency and Fermi velocity", "method": {"name": "r²SCAN", "program": "The DFT code and BoltzTraP2 26.3.1", "known_error": "In our tests on 28 metals, its plasma frequencies missed the measured ones by 13% in the median and were mostly too high, most of all in the magnets Fe and FeSn, at 1.7 and 2.6 times the measured."}, "notes": ["BoltzTraP2 interpolated the bands from 1640 irreducible k-points. The sums over the Fermi surface are at 300 K, without spin–orbit coupling. The plasma frequency is Drude's, unscreened. All electrons are taken to have one mean free path λ, which isn't calculated. Correlations that make electrons heavier are left out."], "structure": {"cell": {"a": 10.708, "b": 4.608, "c": 10.67, "beta": 94.97}, "sites": [["Ca", "2a", 0, 0, 0], ["Ca", "2a", 0.2085, 0, 0.2901], ["Ca", "2a", 0.4985, 0, 0.5037], ["Ca", "2a", 0.704, 0, 0.794], ["Ag", "2a", 0.2007, 0, 0.5856], ["Ag", "2a", 0.4125, 0, 0.7954], ["Ag", "2a", 0.4898, 0, 0.192], ["Ag", "2a", 0.7208, 0, 0.0874], ["Ag", "2a", 0.9139, 0, 0.3036], ["Ge", "2a", 0.2923, 0, 1.0017], ["Ge", "2a", 0.7985, 0, 0.5162], ["Ge", "2a", 0.9851, 0, 0.6991]], "relaxed_in": "r²SCAN", "starting_structure": "a guess, made by putting other elements into another crystal's structure, and relaxing or resizing it with learned potentials"}, "values": {"plasma_frequency_eV": 2.48, "rms_fermi_velocity_1e5_m_per_s": 3.96, "resistivity_times_mean_free_path_1e-16_ohm_m2": 39.9, "lowest_plasma_frequency_eV": 1.51, "highest_plasma_frequency_eV": 3.34, "resistivity_times_mean_free_path_along_best_axis_1e-16_ohm_m2": 22.9, "resistivity_times_mean_free_path_along_worst_axis_1e-16_ohm_m2": 109}, "ground_state": {"method": "r²SCAN", "program": "dft", "energy_above_hull_meV_per_atom": 14, "magnetic_order": "none"}, "notes_on_the_results": {"notes": ["The plasma frequency is 3.34 eV along b, 2.23 at 17° from [10−1] and 1.51 at 17° from [101], with a root mean square of 2.48. On their own k-mesh, these sums have 0.33 states per eV and atom at the Fermi level.", "The resistivity times λ is 22.9 × 10⁻¹⁶ Ω m² along b, 44.8 at 16° from a and 109 at 16° from the normal to the ab plane, with a harmonic mean of 39.9."]}, "run_times": {"this_property": ["r²SCAN single point with band energies, 8 runs (12 atoms, 180 k-points): from 23 s (bands at 86 k-points) to 65 s (bands at 820 k-points) on 16 vCPUs (AMD EPYC), summing to 6.2 min.", "BoltzTraP2, band interpolation and Boltzmann transport, 4 runs (12 atoms, 5 bands): from 3 s (86 irreducible k-points) to 13 s (1,640 irreducible k-points) on 4 vCPUs (AMD EPYC), summing to 25 s.", "Together these used 1.7 vCPU-hours."]}}